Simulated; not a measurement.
{"formula": "Cs2KCmCl6", "space_group": "Fm-3m", "property": "effective masses", "method": {"name": "r²SCAN+rVV10 without spin–orbit coupling or phonons, as the bare bands' conductivity masses, averaged over each edge's carriers at 300 K", "program": "The DFT code and BoltzTraP2 26.3.1"}, "notes": ["The distance to the next band is the least at one k-point, among the states within 0.1 eV of the edge.", "A density-of-states mass is that of one band with both spins which would hold as many carriers.", "Spin–orbit coupling splits a degenerate valence top, and in our tests on nine cubic crystals made the holes' density-of-states mass 1.8 times lighter.", "The moments are held in their order, which a real crystal may have lost at 300 K. Another order, even of nearly the same energy, can halve or double a heavy mass.", "Values are capped at 50 mₑ. A heavier mass is only rough, and the interpolation's noise can make it far too light.", "In reality an actinide's 5f bands are much changed by spin–orbit coupling and by correlation, which are left out, so the figures for any edge that is made of them are only a rough guide.", "The remaining notes are on the crystal's structure and ground state.", "Nearly all the compounds of Cm from which the hull is built are copies of like elements' compounds, so a missing competing phase is likelier than usual.", "The gap of a halide in r²SCAN+rVV10 is typically 25 to 35% too narrow, by our tests.", "With spin–orbit coupling a gap in r²SCAN+rVV10 is usually too narrow, so it needn't be nearer the real one than the gap without.", "r²SCAN+rVV10 can choose the wrong magnetic order, or give one to a crystal that really has none."], "caution": "Some of these results are doubtful; see the notes after them.", "values": {"electron_mass_mₑ": "over 50", "electron_density_of_states_mass_mₑ": 19, "effective_density_of_conduction_states_at_300_K_per_cm3": 2.1e+21, "conduction_bottom_at": "Γ", "distance_to_the_next_conduction_band_of_its_spin_eV": 0.15, "distance_to_the_conduction_bottom_of_the_other_spin_eV": 0.93, "hole_mass_mₑ": 5.3, "hole_density_of_states_mass_mₑ": 5.4, "effective_density_of_valence_states_at_300_K_per_cm3": 3.2e+20, "valence_top_at": "Γ", "distance_to_the_next_valence_band_of_its_spin_eV": 0.0, "distance_to_the_valence_top_of_the_other_spin_eV": 0.66}, "structure": {"cell": {"a": 11.2}, "sites": [["Cs", "8c", 0.25, 0.25, 0.25], ["K", "4a", 0, 0, 0], ["Cm", "4b", 0.5, 0.5, 0.5], ["Cl", "24e", 0.2609, 0, 0]], "relaxed_in": "r²SCAN+rVV10", "starting_structure": "a guess, made by putting other elements into another crystal's structure, with its cell estimated from like compounds, by learned potentials and a fit to DFT's volumes"}, "ground_state": {"method": "r²SCAN+rVV10", "program": "dft", "energy_above_hull_meV_per_atom": 25, "magnetic_order": "ferromagnetic", "kind_of_order_is_decided_in_this_method": false}, "notes_on_the_results": {"notes": ["Electrons, whose edge lies at Γ: 1600 mₑ in all directions. Their density-of-states mass, that of one band with both spins which would hold as many carriers as all their valleys do, is 19.1 mₑ. At the edge's own wavevector, the next band of its spin lies 0.18 eV higher. Among the states within 0.1 eV of the edge, that vertical distance falls to about 0.15 eV. The other spin's edge lies about 0.93 eV higher.", "Three bands of one spin meet at the valence top, to within 5 meV.", "HSE06 puts a band edge in another valley, so the masses may differ from these.", "HSE06 puts the conduction bottom in the other spin, so the electrons' masses may differ from these.", "The remaining notes are on the crystal's structure and ground state.", "The magnetic order is undecided, since the lowest states are too close to rank with confidence. The spins lie 7.9 Å or more apart and hardly couple, so they would be paramagnetic at all but the lowest temperatures.", "The gap depends on the order: in r²SCAN+rVV10 and on the same k-points, another state, with opposed spins and no net moment, has a gap that is 0.06 eV wider."], "on_the_method": {"known_error": "We have no test on magnets or on bands as narrow as its electrons' and holes', whose masses depend strongly on the functional, and whose real carriers often hop as small polarons."}}, "run_times": {"this_property": ["r²SCAN+rVV10 single point with band energies, 5 runs (10 atoms, 128 k-points, spin-polarised): from 15 s (bands at 16 k-points) to 94 s (bands at 320 k-points) on 16 vCPUs (Intel Xeon), summing to 3.7 min.", "BoltzTraP2, band interpolation and Boltzmann transport (10 atoms, 11 bands, 83 irreducible k-points): 7 s on 4 vCPUs (Intel Xeon).", "Together these used 60 vCPU-minutes."]}}